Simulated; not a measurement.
{"series": "Paramagnetic pairs with Sn on a site of Ga in β-Ga₂O₃, at the charge 0", "what_changes": "its partner (a small v is a vacancy)", "about": "These values are gathered from the members' own records, and the series may have further members that aren't given here. A pair of members is compared in the methods that have both. The methods disagree on it if two put it in opposite orders, each by more than any stated margin, and it's otherwise too close to tell if one is within that margin. Signs are counted likewise. A percentage is null where the mean size is within the margin. Agreement between methods doesn't show that they're right.", "quantities": [{"quantity": "the principal hyperfine coupling of ⁶⁹Ga, for the shell and along the axis where it's largest in HSE06, in MHz", "methods_and_checks": ["These are calculated by DFT in VASP, in HSE06, a dielectric-dependent PBE0, r²SCAN and PBEsol, all at HSE06's static structure, with no spin–orbit coupling. Even in the hybrids, a small isotropic part can be off by tens of per cent or more for that reason, as each record's tests on radicals show. Each cell has one k-point. For the same spin density a coupling goes as 1/S. Against measured couplings, HSE06's median error in size was 7% for nuclei other than transition-metal guests' own, which passed our check, and 39% for those, which missed it: d³ and d⁵ ions were too small, and the d⁷ and d⁸ ions of Co, Ni and Cu too large."], "members": [{"member": "C_O, S = 1/2", "note": "on site 2 of Ga's 2 kinds (6 O at a mean 2.00 Å in the crystal) and site 3 of O's 3 kinds (3 Ga at a mean 1.87 Å in the crystal); never the lowest charge", "HSE06": -178.0, "DD-PBE0": -179.0, "r²SCAN": -191.0, "PBEsol": -163.0}, {"member": "Li_Ga, S = 1/2", "note": "on site 2 of Ga's 2 kinds (6 O at a mean 2.00 Å in the crystal) and site 2 of Ga's 2 kinds (6 O at a mean 2.00 Å in the crystal)", "HSE06": -89.6, "DD-PBE0": -89.1, "r²SCAN": -90.9, "PBEsol": -74.3}, {"member": "O_i, S = 1/2", "note": "on site 2 of Ga's 2 kinds (6 O at a mean 2.00 Å in the crystal); never the lowest charge", "HSE06": -85.7, "DD-PBE0": -86.6, "r²SCAN": -80.4, "PBEsol": -66.6}, {"member": "v_Ga, S = 1", "note": "on site 1 of Ga's 2 kinds (4 O at a mean 1.84 Å in the crystal) and site 1 of Ga's 2 kinds (4 O at a mean 1.84 Å in the crystal)", "HSE06": -42.4, "DD-PBE0": -42.1, "r²SCAN": -45.1, "PBEsol": -47.1}], "agreement": {"margin": 1.0, "all methods": {"on_each_member's_sign": {"agree": 4, "disagree": 0}, "on_each_pair's_order": {"agree": 6, "disagree": 0}}, "DD-PBE0 against HSE06": {"on_each_member's_sign": {"agree": 4, "disagree": 0}, "on_each_pair's_order": {"agree": 6, "disagree": 0}, "mean_difference": -0.275, "mean_absolute_difference_as_percent_of_the_mean_size": 0.7, "mean_absolute_difference_in_changes_between_members_as_percent_of_their_mean_size": 1.4}, "r²SCAN against HSE06": {"on_each_member's_sign": {"agree": 4, "disagree": 0}, "on_each_pair's_order": {"agree": 6, "disagree": 0}, "mean_difference": -2.93, "mean_absolute_difference_as_percent_of_the_mean_size": 5.6, "mean_absolute_difference_in_changes_between_members_as_percent_of_their_mean_size": 13.7}, "PBEsol against HSE06": {"on_each_member's_sign": {"agree": 4, "disagree": 0}, "on_each_pair's_order": {"agree": 6, "disagree": 0}, "mean_difference": 11.2, "mean_absolute_difference_as_percent_of_the_mean_size": 13.7, "mean_absolute_difference_in_changes_between_members_as_percent_of_their_mean_size": 17.5}}}, {"quantity": "the principal hyperfine coupling of ¹⁷O, for the shell and along the axis where it's largest in HSE06, in MHz", "methods_and_checks": ["These are calculated by DFT in VASP, in HSE06, a dielectric-dependent PBE0, r²SCAN and PBEsol, all at HSE06's static structure, with no spin–orbit coupling. Even in the hybrids, a small isotropic part can be off by tens of per cent or more for that reason, as each record's tests on radicals show. Each cell has one k-point. For the same spin density a coupling goes as 1/S. Against measured couplings, HSE06's median error in size was 7% for nuclei other than transition-metal guests' own, which passed our check, and 39% for those, which missed it: d³ and d⁵ ions were too small, and the d⁷ and d⁸ ions of Co, Ni and Cu too large."], "members": [{"member": "C_O, S = 1/2", "note": "on site 2 of Ga's 2 kinds (6 O at a mean 2.00 Å in the crystal) and site 3 of O's 3 kinds (3 Ga at a mean 1.87 Å in the crystal); never the lowest charge", "HSE06": -46.2, "DD-PBE0": -46.3, "r²SCAN": -50.2, "PBEsol": -49.2}, {"member": "Li_Ga, S = 1/2", "note": "on site 2 of Ga's 2 kinds (6 O at a mean 2.00 Å in the crystal) and site 2 of Ga's 2 kinds (6 O at a mean 2.00 Å in the crystal)", "HSE06": -315.0, "DD-PBE0": -318.0, "r²SCAN": -331.0, "PBEsol": -195.0}, {"member": "O_i, S = 1/2", "note": "on site 2 of Ga's 2 kinds (6 O at a mean 2.00 Å in the crystal); never the lowest charge", "HSE06": -255.0, "DD-PBE0": -257.0, "r²SCAN": -284.0, "PBEsol": -205.0}, {"member": "v_Ga, S = 1", "note": "on site 1 of Ga's 2 kinds (4 O at a mean 1.84 Å in the crystal) and site 1 of Ga's 2 kinds (4 O at a mean 1.84 Å in the crystal)", "HSE06": -159.0, "DD-PBE0": -160.0, "r²SCAN": -183.0, "PBEsol": -128.0}], "agreement": {"margin": 1.0, "all methods": {"on_each_member's_sign": {"agree": 4, "disagree": 0}, "on_each_pair's_order": {"agree": 5, "disagree": 1}}, "DD-PBE0 against HSE06": {"on_each_member's_sign": {"agree": 4, "disagree": 0}, "on_each_pair's_order": {"agree": 6, "disagree": 0}, "mean_difference": -1.52, "mean_absolute_difference_as_percent_of_the_mean_size": 0.8, "mean_absolute_difference_in_changes_between_members_as_percent_of_their_mean_size": 1.1}, "r²SCAN against HSE06": {"on_each_member's_sign": {"agree": 4, "disagree": 0}, "on_each_pair's_order": {"agree": 6, "disagree": 0}, "mean_difference": -18.2, "mean_absolute_difference_as_percent_of_the_mean_size": 9.4, "mean_absolute_difference_in_changes_between_members_as_percent_of_their_mean_size": 9.2}, "PBEsol against HSE06": {"on_each_member's_sign": {"agree": 4, "disagree": 0}, "on_each_pair's_order": {"agree": 5, "disagree": 1}, "mean_difference": 49.5, "mean_absolute_difference_as_percent_of_the_mean_size": 26.3, "mean_absolute_difference_in_changes_between_members_as_percent_of_their_mean_size": 43.0}}}]}